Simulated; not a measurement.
{"series": "Ordered monolayers: R–SO₃H → RSO₃* + H*; bare RuO₂(110); 2.55 molecules per nm²", "what_changes": "the tail", "about": "These values are gathered from the members' own records, and the series may have further members that aren't given here. A pair of members is compared in the methods that have both. The methods disagree on it if two put it in opposite orders, each by more than any stated margin, and it's otherwise too close to tell if one is within that margin. Signs are counted likewise. A percentage is null where the mean size is within the margin. Agreement between methods doesn't show that they're right.", "quantities": [{"quantity": "the energy of the equation, per molecule, in eV", "methods_and_checks": ["Plane-wave PAW DFT in VASP 6.6.1, at 0 K with no vibrations. rev-vdW-DF2 relaxed the structures, and r²SCAN+rVV10, optB88-vdW and BEEF-vdW are single points on those. These calculations missed our marks against measured monolayers, as their changes of work function are off by 69 to 87%, mostly too negative, and their energies are unchecked. A second, harder search of 55 random layers found a packing over 0.1 eV lower for 3 of them, by up to 0.3 eV (16%). It moved their changes of work function, which depend strongly on the packing, by about 0.14 eV (12%) on average, and by up to 1.6 eV."], "members": [{"member": "R = butyl", "note": "A run with spin in rev-vdW-DF2, on the relaxations' k-points, kept 1.2 μB a cell, which the values leave out.", "rev-vdW-DF2": -3.37, "r²SCAN+rVV10": -3.67, "optB88-vdW": -3.65, "BEEF-vdW": -2.82}, {"member": "R = phenyl", "note": "A run with spin in rev-vdW-DF2, on the relaxations' k-points, kept 1.2 μB a cell, which the values leave out.", "rev-vdW-DF2": -3.34, "r²SCAN+rVV10": -3.67, "optB88-vdW": -3.63, "BEEF-vdW": -2.84}, {"member": "R = octyl", "note": "A run with spin in rev-vdW-DF2, on the relaxations' k-points, kept 1.2 μB a cell, which the values leave out.", "rev-vdW-DF2": -3.62, "r²SCAN+rVV10": -3.96, "optB88-vdW": -4.02, "BEEF-vdW": -3.01}, {"member": "R = 1H,1H,2H,2H-perfluorodecyl", "note": "A run with spin in rev-vdW-DF2, on the relaxations' k-points, kept 1.2 μB a cell, which the values leave out.", "rev-vdW-DF2": -3.72, "r²SCAN+rVV10": -4.19, "optB88-vdW": -4.35, "BEEF-vdW": -3.38}, {"member": "R = dodecyl", "note": "A run with spin in rev-vdW-DF2, on the relaxations' k-points, kept 1.2 μB a cell, which the values leave out.", "rev-vdW-DF2": -3.96, "r²SCAN+rVV10": -4.29, "optB88-vdW": -4.49, "BEEF-vdW": -3.29}, {"member": "R = octadecyl", "note": "A run with spin in rev-vdW-DF2, on the relaxations' k-points, kept 1.2 μB a cell, which the values leave out.", "rev-vdW-DF2": -4.46, "r²SCAN+rVV10": -4.79, "optB88-vdW": -5.2, "BEEF-vdW": -3.64}], "agreement": {"margin": 0.1, "all methods": {"on_each_member's_sign": {"agree": 6, "disagree": 0}, "on_each_pair's_order": {"agree": 12, "disagree": 0, "too_close_to_tell": 3}}, "r²SCAN+rVV10 against rev-vdW-DF2": {"on_each_member's_sign": {"agree": 6, "disagree": 0}, "on_each_pair's_order": {"agree": 12, "disagree": 0, "too_close_to_tell": 3}, "mean_difference": -0.35, "mean_absolute_difference_as_percent_of_the_mean_size": 9.3, "mean_absolute_difference_in_changes_between_members_as_percent_of_their_mean_size": 11.8}, "optB88-vdW against rev-vdW-DF2": {"on_each_member's_sign": {"agree": 6, "disagree": 0}, "on_each_pair's_order": {"agree": 13, "disagree": 0, "too_close_to_tell": 2}, "mean_difference": -0.478, "mean_absolute_difference_as_percent_of_the_mean_size": 12.8, "mean_absolute_difference_in_changes_between_members_as_percent_of_their_mean_size": 46.2}, "BEEF-vdW against rev-vdW-DF2": {"on_each_member's_sign": {"agree": 6, "disagree": 0}, "on_each_pair's_order": {"agree": 12, "disagree": 0, "too_close_to_tell": 3}, "mean_difference": 0.582, "mean_absolute_difference_as_percent_of_the_mean_size": 15.5, "mean_absolute_difference_in_changes_between_members_as_percent_of_their_mean_size": 39.8}}}, {"quantity": "the change of work function, in eV", "methods_and_checks": ["Plane-wave PAW DFT in VASP 6.6.1, at 0 K with no vibrations. rev-vdW-DF2 relaxed the structures, and r²SCAN+rVV10, optB88-vdW and BEEF-vdW are single points on those. These calculations missed our marks against measured monolayers, as their changes of work function are off by 69 to 87%, mostly too negative, and their energies are unchecked. A second, harder search of 55 random layers found a packing over 0.1 eV lower for 3 of them, by up to 0.3 eV (16%). It moved their changes of work function, which depend strongly on the packing, by about 0.14 eV (12%) on average, and by up to 1.6 eV."], "members": [{"member": "R = butyl", "note": "A run with spin in rev-vdW-DF2, on the relaxations' k-points, kept 1.2 μB a cell, which the values leave out.", "rev-vdW-DF2": -0.28, "r²SCAN+rVV10": -0.15, "optB88-vdW": -0.25, "BEEF-vdW": -0.15}, {"member": "R = phenyl", "note": "A run with spin in rev-vdW-DF2, on the relaxations' k-points, kept 1.2 μB a cell, which the values leave out.", "rev-vdW-DF2": -0.64, "r²SCAN+rVV10": -0.5, "optB88-vdW": -0.63, "BEEF-vdW": -0.52}, {"member": "R = octyl", "note": "A run with spin in rev-vdW-DF2, on the relaxations' k-points, kept 1.2 μB a cell, which the values leave out.", "rev-vdW-DF2": -1.11, "r²SCAN+rVV10": -0.99, "optB88-vdW": -1.09, "BEEF-vdW": -0.98}, {"member": "R = 1H,1H,2H,2H-perfluorodecyl", "note": "A run with spin in rev-vdW-DF2, on the relaxations' k-points, kept 1.2 μB a cell, which the values leave out.", "rev-vdW-DF2": 0.08, "r²SCAN+rVV10": 0.2, "optB88-vdW": 0.1, "BEEF-vdW": 0.22}, {"member": "R = dodecyl", "note": "A run with spin in rev-vdW-DF2, on the relaxations' k-points, kept 1.2 μB a cell, which the values leave out.", "rev-vdW-DF2": -1.12, "r²SCAN+rVV10": -1.0, "optB88-vdW": -1.09, "BEEF-vdW": -0.98}, {"member": "R = octadecyl", "note": "A run with spin in rev-vdW-DF2, on the relaxations' k-points, kept 1.2 μB a cell, which the values leave out.", "rev-vdW-DF2": -1.1, "r²SCAN+rVV10": -0.99, "optB88-vdW": -1.09, "BEEF-vdW": -0.98}], "agreement": {"margin": 0.3, "all methods": {"on_each_member's_sign": {"agree": 4, "disagree": 0, "too_close_to_tell": 2}, "on_each_pair's_order": {"agree": 12, "disagree": 0, "too_close_to_tell": 3}}, "r²SCAN+rVV10 against rev-vdW-DF2": {"on_each_member's_sign": {"agree": 4, "disagree": 0, "too_close_to_tell": 2}, "on_each_pair's_order": {"agree": 12, "disagree": 0, "too_close_to_tell": 3}, "mean_difference": 0.123, "mean_absolute_difference_as_percent_of_the_mean_size": 17.1, "mean_absolute_difference_in_changes_between_members_as_percent_of_their_mean_size": 2.0}, "optB88-vdW against rev-vdW-DF2": {"on_each_member's_sign": {"agree": 4, "disagree": 0, "too_close_to_tell": 2}, "on_each_pair's_order": {"agree": 12, "disagree": 0, "too_close_to_tell": 3}, "mean_difference": 0.02, "mean_absolute_difference_as_percent_of_the_mean_size": 2.8, "mean_absolute_difference_in_changes_between_members_as_percent_of_their_mean_size": 1.8}, "BEEF-vdW against rev-vdW-DF2": {"on_each_member's_sign": {"agree": 4, "disagree": 0, "too_close_to_tell": 2}, "on_each_pair's_order": {"agree": 12, "disagree": 0, "too_close_to_tell": 3}, "mean_difference": 0.13, "mean_absolute_difference_as_percent_of_the_mean_size": 18.0, "mean_absolute_difference_in_changes_between_members_as_percent_of_their_mean_size": 1.8}}}]}